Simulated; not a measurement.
{"formula": "AlSnSe", "space_group": "R-3m", "property": "Bader charges", "method": {"name": "r²SCAN+rVV10, with Bader's analysis of the density", "program": "our DFT code", "known_error": "In our tests on over 100 crystals, our DFT code's and VASP's mean charges of an element differed by 0.01 e in the median, and by about 0.3 e at most, in perchlorates, where our DFT code's match a calculation with all the electrons."}, "notes": ["A Bader charge is not an oxidation state: in a salt it's usually smaller, and in an alloy it also counts how the atoms share the space.", "Our own script averages the atoms' charges, and gives any maximum of the density on a bond between two like atoms of a non-metal or metalloid to those atoms.", "Electrons between the atoms, as in an electride, count as an atom's unless the density has a maximum there.", "The values leave out spin–orbit coupling."], "caution": "The crystal's structure or ground state is in some doubt; see the notes after the results.", "values": {"mean_charges_e": {"Al": 1.93, "Sn": -0.46, "Se": -1.46}, "mean_basin_volumes_Å3": {"Al": 9.6, "Sn": 33.1, "Se": 41.5}}, "structure": {"cell": {"a": 4.075, "c": 35.16}, "sites": [["Al", "6c", 0, 0, 0.2602], ["Sn", "6c", 0, 0, 0.1855], ["Se", "6c", 0, 0, 0.3795]], "relaxed_in": "r²SCAN+rVV10", "starting_structure": "a guess, made by putting other elements into a structure that a learned potential had relaxed, and scaling its cell"}, "ground_state": {"method": "r²SCAN+rVV10", "program": "our DFT code", "energy_above_hull_meV_per_atom": 169, "magnetic_order": "none"}, "notes_on_the_results": {"notes": ["The remaining notes are on the crystal's structure and ground state.", "The crystal's relaxation moved far from the starting structure."]}, "run_times": {"this_property": ["Our DFT code, r²SCAN+rVV10 single point with Bader charges (6 atoms, 675 k-points): 24 s on 4 vCPUs (AMD EPYC)."]}}